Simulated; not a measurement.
{"step": "AlH(CH3)2Br* → AlH(CH3)Br* + CH3*", "face": "Al₃Ta(110)", "method": "r²SCAN+rVV10 single points in two plane-wave PAW programs, our DFT code and VASP 6.6.1 (at 600 eV, mostly on its GW or hard potentials, with real-space projectors and from a rough start in RPBE), on a saddle and the minima on its two sides, as rev-vdW-DF2 made them from a learned potential's path. They share the slab of 84 atoms, the k-mesh and the smearing. Both values are without spin, so that they can be compared. rev-vdW-DF2 found no moment at the saddle, though r²SCAN may have a lower, magnetic state. The minima needn't be the lowest states of the reactants and products, and a star marks what is adsorbed. This tests the programs, and says nothing of the functional's own error.", "bonded": {"before": "Al to 2 Al and 1 Ta; Br to 1 Al; C to 1 Al; H to 1 Al and 1 Ta", "top": "Al to 2 Al and 1 Ta; Br to 1 Al; C to 1 Al; H to 1 Al and 1 Ta", "after": "Al to 2 Al and 1 Ta; Br to 1 Al; C to 1 Al; H to 1 Ta"}, "top_above_the_minimum_before_it_eV": {"our DFT code": 0.057, "VASP": 0.059, "difference": "0.002 eV, of values near zero"}, "top_above_the_minimum_after_it_eV": {"our DFT code": 0.045, "VASP": 0.048, "difference": "0.003 eV, of values near zero"}, "run_times": ["r²SCAN+rVV10 single point on a slab in our DFT code, with a search for lower electronic states, 3 runs (95 atoms): 181 to 224 s each on 16 vCPUs (AMD EPYC)."]}